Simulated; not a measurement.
{"material": "amorphous Ge₃₆Sb₅Te₄₀.₇Se₁₈.₃", "family": "chalcogenide glasses", "design": {"Ge": 36, "As": 0, "Sb": 5, "Si": 0, "Ga": 0, "chalcogens": {"Te": 69, "Se": 31}}, "nominal_atomic_percent": {"Ge": 36, "Sb": 5, "Te": 40.71, "Se": 18.29}, "method": "One small cell of this glass, which a learned potential quenched from the melt. r²SCAN-D3 in the DFT code relaxed the atoms without spin, in a cell whose volume the potential had set, and HSE06 was run on the result. A gap lies between a cell's highest filled and lowest empty levels at Γ. The gap without tail states leaves about four orbitals per hundred atoms out of each band. The formation energy is from the elements' crystals, with no correction. The quench is many orders of magnitude faster than any real melt's, and the glass has no hydrogen or pores, so a deposited film may be denser or lighter. This composition may crystallise or unmix when it is really melted. In tests r²SCAN-D3 lowered the potential's resting cells by 20 to 75 meV/atom, so the potential's structures are approximate.", "check_against_measurements": "None of these values has been checked against measurements.", "atoms_in_the_cell": {"Ge": 29, "Sb": 4, "Se": 15, "Te": 33}, "shows_crystalline_order": false, "formation_energy_ev_per_atom": -0.022, "r2scan_gap_ev": 0.548, "r2scan_gap_without_tail_states_ev": 1.137, "hse06_gap_ev": 0.866, "hse06_gap_without_tail_states_ev": 1.495, "relaxation": {"converged": true, "steps": 15, "energy_change_ev": -1.78, "largest_force_left_ev_per_angstrom": 0.04}, "structure_from_the_learned_potential": {"cubic_cell_side_angstrom": 13.708, "positions_angstrom": {"Ge": [[12.853, 2.788, 5.936], [5.996, 9.043, 11.868], [4.959, 3.135, 3.15], [13.704, 8.253, 6.408], [6.926, 5.598, 9.289], [8.157, 1.744, 8.356], [10.304, 11.146, 2.364], [7.292, 9.066, 1.514], [6.141, 0.507, 5.743], [11.776, 5.885, 4.76], [0.125, 9.242, 12.721], [9.386, 3.134, 12.435], [12.188, 1.603, 8.078], [12.646, 3.152, 2.515], [10.473, 10.216, 6.347], [11.109, 8.849, 1.66], [3.08, 0.016, 7.922], [2.539, 0.971, 11.56], [5.655, 6.184, 1.813], [1.632, 4.394, 4.46], [3.125, 13.536, 3.859], [10.241, 5.581, 7.019], [2.239, 10.704, 7.091], [3.432, 9.435, 0.784], [6.414, 1.68, 11.201], [0.706, 11.968, 1.019], [10.84, 0.264, 0.717], [0.638, 6.931, 12.047], [7.75, 8.174, 8.77]], "Sb": [[3.684, 8.681, 10.449], [4.936, 7.044, 6.041], [0.118, 3.755, 10.552], [6.708, 12.853, 2.533]], "Se": [[5.65, 10.529, 0.087], [5.127, 12.219, 4.764], [6.82, 13.406, 7.828], [9.75, 2.33, 1.089], [0.628, 2.056, 4.122], [2.583, 11.446, 2.488], [5.399, 8.248, 2.974], [4.022, 11.394, 8.424], [0.275, 4.805, 6.56], [13.59, 5.46, 2.947], [10.981, 3.465, 4.496], [5.989, 2.89, 9.179], [10.535, 0.266, 6.836], [1.545, 12.808, 6.115], [11.872, 13.006, 2.672]], "Te": [[7.642, 5.164, 6.707], [1.03, 13.616, 9.713], [3.398, 4.811, 1.805], [2.151, 10.897, 12.422], [6.484, 9.246, 6.722], [12.448, 0.556, 12.391], [2.546, 8.781, 5.337], [8.694, 10.804, 4.43], [13.096, 4.869, 13.036], [11.741, 10.321, 11.675], [10.378, 8.292, 12.894], [2.922, 3.48, 11.059], [3.215, 6.894, 12.626], [4.809, 13.401, 11.683], [7.02, 6.982, 13.314], [8.066, 1.053, 4.078], [12.632, 10.239, 4.925], [8.96, 12.195, 0.284], [8.866, 0.742, 10.932], [6.727, 3.489, 12.978], [7.196, 4.515, 3.094], [10.396, 8.046, 8.103], [10.521, 11.927, 8.349], [4.396, 2.499, 5.66], [9.938, 6.97, 3.034], [0.018, 8.913, 1.616], [0.359, 9.817, 8.622], [1.118, 1.02, 0.166], [0.354, 6.383, 9.546], [4.693, 1.014, 1.558], [7.812, 10.2, 10.46], [4.308, 6.259, 8.737], [10.745, 3.769, 8.942]]}}, "structure_relaxed_by_dft": {"cubic_cell_side_angstrom": 13.708, "positions_angstrom": {"Ge": [[12.865, 2.919, 6.145], [6.01, 9.096, 11.993], [5.109, 3.173, 3.226], [13.605, 8.23, 6.53], [7.158, 5.074, 9.52], [8.245, 1.801, 8.222], [10.291, 11.059, 2.348], [7.36, 9.242, 1.615], [6.201, 0.444, 5.773], [11.998, 5.973, 4.331], [0.105, 9.211, 12.604], [9.355, 3.285, 12.428], [11.978, 1.907, 8.278], [12.349, 2.681, 2.598], [10.528, 10.302, 6.206], [11.094, 8.791, 1.495], [3.188, 13.631, 8.122], [2.473, 0.999, 11.54], [5.751, 6.276, 1.923], [1.468, 3.769, 4.026], [2.927, 13.504, 4.103], [10.183, 5.883, 6.656], [2.267, 10.593, 7.292], [3.35, 9.548, 1.056], [6.318, 1.827, 11.14], [0.595, 11.891, 0.979], [10.776, 0.32, 0.706], [0.556, 6.923, 11.772], [7.728, 8.162, 8.947]], "Sb": [[3.758, 8.534, 10.575], [5.257, 6.785, 6.309], [0.418, 3.847, 10.197], [6.403, 12.963, 2.466]], "Se": [[5.554, 10.581, 0.169], [5.046, 12.27, 4.783], [6.958, 13.349, 7.8], [9.555, 2.311, 1.088], [0.267, 1.571, 4.424], [2.378, 11.439, 2.653], [5.673, 8.324, 3.134], [4.092, 11.342, 8.531], [0.789, 4.664, 6.202], [13.568, 4.864, 2.441], [10.998, 3.591, 4.616], [5.905, 2.841, 9.031], [10.485, 0.551, 6.765], [1.599, 12.695, 6.274], [11.873, 12.934, 2.589]], "Te": [[7.587, 5.032, 6.746], [0.947, 13.676, 9.736], [3.438, 5.049, 2.424], [2.232, 10.762, 12.479], [6.531, 9.194, 6.799], [12.444, 0.703, 12.388], [2.528, 8.62, 5.645], [8.631, 10.566, 4.379], [12.912, 4.841, 12.516], [11.771, 10.694, 12.027], [10.373, 8.425, 12.723], [2.948, 3.53, 11.514], [3.07, 6.783, 12.673], [4.775, 13.471, 11.543], [7.22, 7.103, 13.465], [8.023, 0.98, 3.982], [12.671, 10.121, 4.788], [8.941, 12.211, 0.343], [8.805, 0.904, 10.918], [6.63, 3.828, 12.709], [7.351, 4.449, 2.933], [10.337, 8.324, 8.035], [10.53, 12.096, 8.123], [4.454, 2.455, 5.681], [9.935, 6.876, 2.748], [13.702, 8.663, 1.49], [0.272, 9.868, 8.761], [1.067, 0.912, 0.219], [0.718, 6.551, 9.23], [4.662, 1.254, 1.479], [7.692, 10.366, 10.521], [4.603, 6.146, 9.036], [10.713, 4.317, 8.787]]}}, "run_times": ["a learned potential's quench at 0.5 K/ps in LAMMPS, 4 melts to a run, 4 runs (399 to 400 atoms): 4,490 to 5,214 s each on 4 vCPUs (AMD EPYC, Intel Xeon).", "a learned potential's quench of 6 small cells in LAMMPS (81 atoms): 198 s on 4 vCPUs (AMD EPYC).", "r²SCAN-D3 relaxation, 6 runs (79 to 81 atoms): 175 to 427 s each on 16 vCPUs (Intel Xeon).", "r²SCAN-D3 single point, 6 runs (79 to 81 atoms): 13 to 20 s each on 16 vCPUs (Intel Xeon).", "HSE06 single point, 6 runs (79 to 81 atoms): 39 to 79 s each on 16 vCPUs (Intel Xeon)."]}